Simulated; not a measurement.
{"formula": "Pd5AlSn", "space_group": "P4/mmm", "property": "Bader charges", "method": {"name": "r²SCAN, with Bader's analysis of the density", "program": "our DFT code", "known_error": "In our tests on over 100 crystals, our DFT code's and VASP's mean charges of an element differed by 0.01 e in the median, and by about 0.3 e at most, in perchlorates, where our DFT code's match a calculation with all the electrons."}, "notes": ["Sites are numbered by element in the order of the structure's list, and are given only where an element's atoms differ by 0.05 e or more.", "A Bader charge is not an oxidation state: in a salt it's usually smaller, and in an alloy it also counts how the atoms share the space.", "Our own script averages the atoms' charges, and gives any maximum of the density on a bond between two like atoms of a non-metal or metalloid to those atoms.", "Electrons between the atoms, as in an electride, count as an atom's unless the density has a maximum there.", "The values leave out spin–orbit coupling."], "structure": {"cell": {"a": 3.984, "c": 7.257}, "sites": [["Pd", "1a", 0, 0, 0], ["Pd", "4i", 0, 0.5, 0.2535], ["Al", "1c", 0.5, 0.5, 0], ["Sn", "1b", 0, 0, 0.5]], "relaxed_in": "r²SCAN", "starting_structure": "a guess, made by putting other elements into a known structure and scaling its cell"}, "values": {"mean_charges_e": {"Pd": -0.5, "Al": 1.76, "Sn": 0.76}, "charges_of_unlike_sites_e": {"Pd1": -0.44, "Pd2": -0.52}, "mean_basin_volumes_Å3": {"Pd": 18.1, "Al": 7.3, "Sn": 17.6}}, "ground_state": {"method": "r²SCAN", "program": "our DFT code", "energy_above_hull_meV_per_atom": 85, "magnetic_order": "none"}, "run_times": {"this_property": ["Our DFT code, r²SCAN single point with Bader charges (7 atoms, 810 k-points): 19 s on 4 vCPUs (AMD EPYC)."]}}